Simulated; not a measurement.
{"series": "Diffusion of the Al interstitial along interfaces of RuAl (CsCl type)", "what_changes": "the liner or cap", "about": "These values are gathered from the members' own records, and the series may have further members that aren't given here. A pair of members is compared in the methods that have both. The methods disagree on it if two put it in opposite orders, each by more than any stated margin, and it's otherwise too close to tell if one is within that margin. Signs are counted likewise. A percentage is null where the mean size is within the margin. Agreement between methods doesn't show that they're right.", "quantities": [{"quantity": "migration barrier in the easiest direction, in eV", "methods_and_checks": [{"for": ["coincidence interface of RuAl(110) with N-terminated TiN(111)", "coincidence interface of RuAl(110) with O-terminated α-quartz SiO2(0001)", "coincidence interface of RuAl(110) with Si-terminated 3C-SiC(111)", "coincidence interface of RuAl(110) with Ta-terminated WC-type TaN(0001)", "coincidence interface of RuAl(110) with Ti(0001)", "coincidence interface of RuAl(110) with Ti-terminated TiN(111)"], "about": "r²SCAN forms and saddles in the DFT code, from a learned potential's search, with the other methods as single points on those structures, scaled to their own lattices. They're at 0 K, with one defect in a small periodic cell. Each migration barrier counts from the lowest state in its own cell, so an interface that binds the mover can have a higher one than the crystal and still carry more. A migration barrier leaves out the cost of forming the defect. Antisites weren't sought beside a guest, while one of the host's own defects stands for any small group that was found with that atom less or more. Guests weren't tried inside the liner or cap. This sort missed its lab check, of activation energies along wires' interfaces. Differences between liners or caps were off by 0.39 eV, or 128% of their measured size. Real liners and caps are often amorphous, and ours are crystals."}, {"for": ["coincidence interface of RuAl(110) with hcp Co(0001)"], "about": "Each migration barrier counts from the lowest state in its own cell, so an interface that binds the mover can have a higher one than the crystal and still carry more. A migration barrier leaves out the cost of forming the defect. Antisites weren't sought beside a guest, while one of the host's own defects stands for any small group that was found with that atom less or more. Guests weren't tried inside the liner or cap. This sort missed its lab check, of activation energies along wires' interfaces. Differences between liners or caps were off by 0.39 eV, or 128% of their measured size. Real liners and caps are often amorphous, and ours are crystals."}], "members": [{"member": "coincidence interface of RuAl(110) with N-terminated TiN(111)", "note": "In the perfect crystal its lowest form is Al on Ru and what that has displaced, which in r²SCAN is 0.44 eV under the lowest listed one with no antisite.", "r²SCAN": 1.84, "PBEsol": 1.77, "RPBE": 1.69}, {"member": "coincidence interface of RuAl(110) with O-terminated α-quartz SiO2(0001)", "note": "In the perfect crystal its lowest form is Al on Ru and what that has displaced, which in r²SCAN is 0.44 eV under the lowest listed one with no antisite. For the Al interstitial, at the interface: in r²SCAN, the cell without the defect is magnetic, which may be an artefact. For the Al interstitial, at the interface: the final single point at its lowest form is magnetic, which lowers it by 0.12 eV in r²SCAN, and it wasn't relaxed in that state. For the Al interstitial, at the interface: the final single point at its highest point along [1-10] is magnetic, which lowers it by 0.12 eV in r²SCAN, and it wasn't relaxed in that state. The clean interface already has Ru on sites of the crystal's Al (2.4 to 2.6 Å from the plane). Sites here are named by their atoms in the clean cell. So a guest or vacancy in such an atom's place is really on the other sublattice, and its binding includes that antisite's removal, while the other element in its place restores the crystal's order.", "r²SCAN": 1.86, "PBEsol": 1.72, "RPBE": 1.71}, {"member": "coincidence interface of RuAl(110) with Si-terminated 3C-SiC(111)", "note": "At the interface its lowest form is Al on Ru and what that has displaced, which in r²SCAN is 1.17 eV under the lowest listed one with no antisite. In the perfect crystal its lowest form is Al on Ru and what that has displaced, which in r²SCAN is 0.44 eV under the lowest listed one with no antisite. For the Al interstitial, at the interface: its lowest form has an atom on another element's site, and might come apart. For the Al interstitial, at the interface: its route along [001] passes a form with an atom on another element's site, and such routes weren't sought systematically.", "r²SCAN": 2.64, "PBEsol": 2.53, "RPBE": 2.38}, {"member": "coincidence interface of RuAl(110) with Ta-terminated WC-type TaN(0001)", "note": "In the perfect crystal its lowest form is Al on Ru and what that has displaced, which in r²SCAN is 0.44 eV under the lowest listed one with no antisite.", "r²SCAN": 1.25, "PBEsol": 1.27, "RPBE": 1.24}, {"member": "coincidence interface of RuAl(110) with Ti(0001)", "note": "In the perfect crystal its lowest form is Al on Ru and what that has displaced, which in r²SCAN is 0.44 eV under the lowest listed one with no antisite. For the Al interstitial, at the interface: the host can rebuild around it into a structure that is 1.14 eV lower in r²SCAN, at the relaxations' settings. That was set aside, so its forms here are only metastable, and a route through rebuilt ones might have a lower top. For the Al interstitial, at the interface: its route along [001] passes a form with an atom on another element's site, and such routes weren't sought systematically. For the Al interstitial, at the interface: its highest hop along [001] moves 6 atoms at once, by 10.9 Å in all, in a cell only 9.9 Å wide, so its barrier may depend on that width.", "r²SCAN": 2.24, "PBEsol": 2.7, "RPBE": 2.02}, {"member": "coincidence interface of RuAl(110) with Ti-terminated TiN(111)", "note": "At the interface its lowest form is Al on Ru and what that has displaced, which in r²SCAN is 0.18 eV under the lowest listed one with no antisite. In the perfect crystal its lowest form is Al on Ru and what that has displaced, which in r²SCAN is 0.44 eV under the lowest listed one with no antisite. For the Al interstitial, at the interface: its lowest form has an atom on another element's site, and might come apart. For the Al interstitial, at the interface: its highest hop along [001] moves 5 atoms at once, by 8.2 Å in all, in a cell only 8.9 Å wide, so its barrier may depend on that width.", "r²SCAN": 1.15, "PBEsol": 1.07, "RPBE": 1.03}, {"member": "coincidence interface of RuAl(110) with hcp Co(0001)"}]}, {"quantity": "segregation energy of the lowest state, in eV (negative where it's bound)", "methods_and_checks": [{"for": ["coincidence interface of RuAl(110) with N-terminated TiN(111)", "coincidence interface of RuAl(110) with O-terminated α-quartz SiO2(0001)", "coincidence interface of RuAl(110) with Si-terminated 3C-SiC(111)", "coincidence interface of RuAl(110) with Ta-terminated WC-type TaN(0001)", "coincidence interface of RuAl(110) with Ti(0001)", "coincidence interface of RuAl(110) with Ti-terminated TiN(111)"], "about": "r²SCAN forms and saddles in the DFT code, from a learned potential's search, with the other methods as single points on those structures, scaled to their own lattices. They're at 0 K, with one defect in a small periodic cell. Each migration barrier counts from the lowest state in its own cell, so an interface that binds the mover can have a higher one than the crystal and still carry more. A migration barrier leaves out the cost of forming the defect. Antisites weren't sought beside a guest, while one of the host's own defects stands for any small group that was found with that atom less or more. Guests weren't tried inside the liner or cap. This sort missed its lab check, of activation energies along wires' interfaces. Differences between liners or caps were off by 0.39 eV, or 128% of their measured size. Real liners and caps are often amorphous, and ours are crystals. The perfect crystal's energy, from which a segregation energy counts, is corrected to a cell of 432 sites, by r²SCAN's change there, in every method. "}, {"for": ["coincidence interface of RuAl(110) with hcp Co(0001)"], "about": "Each migration barrier counts from the lowest state in its own cell, so an interface that binds the mover can have a higher one than the crystal and still carry more. A migration barrier leaves out the cost of forming the defect. Antisites weren't sought beside a guest, while one of the host's own defects stands for any small group that was found with that atom less or more. Guests weren't tried inside the liner or cap. This sort missed its lab check, of activation energies along wires' interfaces. Differences between liners or caps were off by 0.39 eV, or 128% of their measured size. Real liners and caps are often amorphous, and ours are crystals. The perfect crystal's energy, from which a segregation energy counts, is corrected to a cell of 432 sites, by r²SCAN's change there, in every method. "}], "members": [{"member": "coincidence interface of RuAl(110) with N-terminated TiN(111)", "note": "In the perfect crystal its lowest form is Al on Ru and what that has displaced, which in r²SCAN is 0.44 eV under the lowest listed one with no antisite. For the Al interstitial, in the perfect crystal: its lowest form has an atom on another element's site, and might come apart. For the Al interstitial, in the perfect crystal: its route in any direction passes a form with an atom on another element's site, and such routes weren't sought systematically.", "r²SCAN": -2.54, "PBEsol": -3.05, "RPBE": -2.67}, {"member": "coincidence interface of RuAl(110) with O-terminated α-quartz SiO2(0001)", "note": "In the perfect crystal its lowest form is Al on Ru and what that has displaced, which in r²SCAN is 0.44 eV under the lowest listed one with no antisite. For the Al interstitial, at the interface: in r²SCAN, the cell without the defect is magnetic, which may be an artefact. For the Al interstitial, at the interface: the final single point at its lowest form is magnetic, which lowers it by 0.12 eV in r²SCAN, and it wasn't relaxed in that state. For the Al interstitial, at the interface: the final single point at its highest point along [1-10] is magnetic, which lowers it by 0.12 eV in r²SCAN, and it wasn't relaxed in that state. For the Al interstitial, in the perfect crystal: its lowest form has an atom on another element's site, and might come apart. For the Al interstitial, in the perfect crystal: its route in any direction passes a form with an atom on another element's site, and such routes weren't sought systematically. The clean interface already has Ru on sites of the crystal's Al (2.4 to 2.6 Å from the plane). Sites here are named by their atoms in the clean cell. So a guest or vacancy in such an atom's place is really on the other sublattice, and its binding includes that antisite's removal, while the other element in its place restores the crystal's order.", "r²SCAN": -5.38, "PBEsol": -5.71, "RPBE": -5.02}, {"member": "coincidence interface of RuAl(110) with Si-terminated 3C-SiC(111)", "note": "At the interface its lowest form is Al on Ru and what that has displaced, which in r²SCAN is 1.17 eV under the lowest listed one with no antisite. In the perfect crystal its lowest form is Al on Ru and what that has displaced, which in r²SCAN is 0.44 eV under the lowest listed one with no antisite. For the Al interstitial, at the interface: its lowest form has an atom on another element's site, and might come apart. For the Al interstitial, at the interface: its route along [001] passes a form with an atom on another element's site, and such routes weren't sought systematically. For the Al interstitial, in the perfect crystal: its lowest form has an atom on another element's site, and might come apart. For the Al interstitial, in the perfect crystal: its route in any direction passes a form with an atom on another element's site, and such routes weren't sought systematically.", "r²SCAN": -3.2, "PBEsol": -3.48, "RPBE": -3.22}, {"member": "coincidence interface of RuAl(110) with Ta-terminated WC-type TaN(0001)", "note": "In the perfect crystal its lowest form is Al on Ru and what that has displaced, which in r²SCAN is 0.44 eV under the lowest listed one with no antisite. For the Al interstitial, in the perfect crystal: its lowest form has an atom on another element's site, and might come apart. For the Al interstitial, in the perfect crystal: its route in any direction passes a form with an atom on another element's site, and such routes weren't sought systematically.", "r²SCAN": -1.08, "PBEsol": -1.6, "RPBE": -1.38}, {"member": "coincidence interface of RuAl(110) with Ti(0001)", "note": "In the perfect crystal its lowest form is Al on Ru and what that has displaced, which in r²SCAN is 0.44 eV under the lowest listed one with no antisite. For the Al interstitial, at the interface: the host can rebuild around it into a structure that is 1.14 eV lower in r²SCAN, at the relaxations' settings. That was set aside, so its forms here are only metastable, and a route through rebuilt ones might have a lower top. For the Al interstitial, at the interface: its route along [001] passes a form with an atom on another element's site, and such routes weren't sought systematically. For the Al interstitial, at the interface: its highest hop along [001] moves 6 atoms at once, by 10.9 Å in all, in a cell only 9.9 Å wide, so its barrier may depend on that width. For the Al interstitial, in the perfect crystal: its lowest form has an atom on another element's site, and might come apart. For the Al interstitial, in the perfect crystal: its route in any direction passes a form with an atom on another element's site, and such routes weren't sought systematically.", "r²SCAN": -1.86, "PBEsol": -2.68, "RPBE": -1.81}, {"member": "coincidence interface of RuAl(110) with Ti-terminated TiN(111)", "note": "At the interface its lowest form is Al on Ru and what that has displaced, which in r²SCAN is 0.18 eV under the lowest listed one with no antisite. In the perfect crystal its lowest form is Al on Ru and what that has displaced, which in r²SCAN is 0.44 eV under the lowest listed one with no antisite. For the Al interstitial, at the interface: its lowest form has an atom on another element's site, and might come apart. For the Al interstitial, at the interface: its highest hop along [001] moves 5 atoms at once, by 8.2 Å in all, in a cell only 8.9 Å wide, so its barrier may depend on that width. For the Al interstitial, in the perfect crystal: its lowest form has an atom on another element's site, and might come apart. For the Al interstitial, in the perfect crystal: its route in any direction passes a form with an atom on another element's site, and such routes weren't sought systematically.", "r²SCAN": -1.37, "PBEsol": -1.86, "RPBE": -1.57}, {"member": "coincidence interface of RuAl(110) with hcp Co(0001)"}]}, {"quantity": "migration barrier in the easiest direction less the perfect crystal's, in eV", "methods_and_checks": [{"for": ["coincidence interface of RuAl(110) with N-terminated TiN(111)", "coincidence interface of RuAl(110) with O-terminated α-quartz SiO2(0001)", "coincidence interface of RuAl(110) with Si-terminated 3C-SiC(111)", "coincidence interface of RuAl(110) with Ta-terminated WC-type TaN(0001)", "coincidence interface of RuAl(110) with Ti(0001)", "coincidence interface of RuAl(110) with Ti-terminated TiN(111)"], "about": "r²SCAN forms and saddles in the DFT code, from a learned potential's search, with the other methods as single points on those structures, scaled to their own lattices. They're at 0 K, with one defect in a small periodic cell. Each migration barrier counts from the lowest state in its own cell, so an interface that binds the mover can have a higher one than the crystal and still carry more. A migration barrier leaves out the cost of forming the defect. Antisites weren't sought beside a guest, while one of the host's own defects stands for any small group that was found with that atom less or more. Guests weren't tried inside the liner or cap. This sort missed its lab check, of activation energies along wires' interfaces. Differences between liners or caps were off by 0.39 eV, or 128% of their measured size. Real liners and caps are often amorphous, and ours are crystals."}, {"for": ["coincidence interface of RuAl(110) with hcp Co(0001)"], "about": "Each migration barrier counts from the lowest state in its own cell, so an interface that binds the mover can have a higher one than the crystal and still carry more. A migration barrier leaves out the cost of forming the defect. Antisites weren't sought beside a guest, while one of the host's own defects stands for any small group that was found with that atom less or more. Guests weren't tried inside the liner or cap. This sort missed its lab check, of activation energies along wires' interfaces. Differences between liners or caps were off by 0.39 eV, or 128% of their measured size. Real liners and caps are often amorphous, and ours are crystals."}], "members": [{"member": "coincidence interface of RuAl(110) with N-terminated TiN(111)", "note": "In the perfect crystal its lowest form is Al on Ru and what that has displaced, which in r²SCAN is 0.44 eV under the lowest listed one with no antisite. For the Al interstitial, in the perfect crystal: its lowest form has an atom on another element's site, and might come apart. For the Al interstitial, in the perfect crystal: its route in any direction passes a form with an atom on another element's site, and such routes weren't sought systematically.", "r²SCAN": 1.3, "PBEsol": 1.44, "RPBE": 1.31}, {"member": "coincidence interface of RuAl(110) with O-terminated α-quartz SiO2(0001)", "note": "In the perfect crystal its lowest form is Al on Ru and what that has displaced, which in r²SCAN is 0.44 eV under the lowest listed one with no antisite. For the Al interstitial, at the interface: in r²SCAN, the cell without the defect is magnetic, which may be an artefact. For the Al interstitial, at the interface: the final single point at its lowest form is magnetic, which lowers it by 0.12 eV in r²SCAN, and it wasn't relaxed in that state. For the Al interstitial, at the interface: the final single point at its highest point along [1-10] is magnetic, which lowers it by 0.12 eV in r²SCAN, and it wasn't relaxed in that state. For the Al interstitial, in the perfect crystal: its lowest form has an atom on another element's site, and might come apart. For the Al interstitial, in the perfect crystal: its route in any direction passes a form with an atom on another element's site, and such routes weren't sought systematically. The clean interface already has Ru on sites of the crystal's Al (2.4 to 2.6 Å from the plane). Sites here are named by their atoms in the clean cell. So a guest or vacancy in such an atom's place is really on the other sublattice, and its binding includes that antisite's removal, while the other element in its place restores the crystal's order.", "r²SCAN": 1.32, "PBEsol": 1.39, "RPBE": 1.33}, {"member": "coincidence interface of RuAl(110) with Si-terminated 3C-SiC(111)", "note": "At the interface its lowest form is Al on Ru and what that has displaced, which in r²SCAN is 1.17 eV under the lowest listed one with no antisite. In the perfect crystal its lowest form is Al on Ru and what that has displaced, which in r²SCAN is 0.44 eV under the lowest listed one with no antisite. For the Al interstitial, at the interface: its lowest form has an atom on another element's site, and might come apart. For the Al interstitial, at the interface: its route along [001] passes a form with an atom on another element's site, and such routes weren't sought systematically. For the Al interstitial, in the perfect crystal: its lowest form has an atom on another element's site, and might come apart. For the Al interstitial, in the perfect crystal: its route in any direction passes a form with an atom on another element's site, and such routes weren't sought systematically.", "r²SCAN": 2.11, "PBEsol": 2.2, "RPBE": 2.0}, {"member": "coincidence interface of RuAl(110) with Ta-terminated WC-type TaN(0001)", "note": "In the perfect crystal its lowest form is Al on Ru and what that has displaced, which in r²SCAN is 0.44 eV under the lowest listed one with no antisite. For the Al interstitial, in the perfect crystal: its lowest form has an atom on another element's site, and might come apart. For the Al interstitial, in the perfect crystal: its route in any direction passes a form with an atom on another element's site, and such routes weren't sought systematically.", "r²SCAN": 0.71, "PBEsol": 0.94, "RPBE": 0.86}, {"member": "coincidence interface of RuAl(110) with Ti(0001)", "note": "In the perfect crystal its lowest form is Al on Ru and what that has displaced, which in r²SCAN is 0.44 eV under the lowest listed one with no antisite. For the Al interstitial, at the interface: the host can rebuild around it into a structure that is 1.14 eV lower in r²SCAN, at the relaxations' settings. That was set aside, so its forms here are only metastable, and a route through rebuilt ones might have a lower top. For the Al interstitial, at the interface: its route along [001] passes a form with an atom on another element's site, and such routes weren't sought systematically. For the Al interstitial, at the interface: its highest hop along [001] moves 6 atoms at once, by 10.9 Å in all, in a cell only 9.9 Å wide, so its barrier may depend on that width. For the Al interstitial, in the perfect crystal: its lowest form has an atom on another element's site, and might come apart. For the Al interstitial, in the perfect crystal: its route in any direction passes a form with an atom on another element's site, and such routes weren't sought systematically.", "r²SCAN": 1.71, "PBEsol": 2.37, "RPBE": 1.64}, {"member": "coincidence interface of RuAl(110) with Ti-terminated TiN(111)", "note": "At the interface its lowest form is Al on Ru and what that has displaced, which in r²SCAN is 0.18 eV under the lowest listed one with no antisite. In the perfect crystal its lowest form is Al on Ru and what that has displaced, which in r²SCAN is 0.44 eV under the lowest listed one with no antisite. For the Al interstitial, at the interface: its lowest form has an atom on another element's site, and might come apart. For the Al interstitial, at the interface: its highest hop along [001] moves 5 atoms at once, by 8.2 Å in all, in a cell only 8.9 Å wide, so its barrier may depend on that width. For the Al interstitial, in the perfect crystal: its lowest form has an atom on another element's site, and might come apart. For the Al interstitial, in the perfect crystal: its route in any direction passes a form with an atom on another element's site, and such routes weren't sought systematically.", "r²SCAN": 0.62, "PBEsol": 0.74, "RPBE": 0.65}, {"member": "coincidence interface of RuAl(110) with hcp Co(0001)"}]}, {"quantity": "activation energy of that mover's dilute flux in the easiest direction less the perfect crystal's, in eV (with the segregation energy counted)", "methods_and_checks": [{"for": ["coincidence interface of RuAl(110) with N-terminated TiN(111)", "coincidence interface of RuAl(110) with O-terminated α-quartz SiO2(0001)", "coincidence interface of RuAl(110) with Si-terminated 3C-SiC(111)", "coincidence interface of RuAl(110) with Ta-terminated WC-type TaN(0001)", "coincidence interface of RuAl(110) with Ti(0001)", "coincidence interface of RuAl(110) with Ti-terminated TiN(111)"], "about": "r²SCAN forms and saddles in the DFT code, from a learned potential's search, with the other methods as single points on those structures, scaled to their own lattices. They're at 0 K, with one defect in a small periodic cell. Each migration barrier counts from the lowest state in its own cell, so an interface that binds the mover can have a higher one than the crystal and still carry more. A migration barrier leaves out the cost of forming the defect. Antisites weren't sought beside a guest, while one of the host's own defects stands for any small group that was found with that atom less or more. Guests weren't tried inside the liner or cap. This sort missed its lab check, of activation energies along wires' interfaces. Differences between liners or caps were off by 0.39 eV, or 128% of their measured size. Real liners and caps are often amorphous, and ours are crystals. The perfect crystal's energy, from which a segregation energy counts, is corrected to a cell of 432 sites, by r²SCAN's change there, in every method. "}, {"for": ["coincidence interface of RuAl(110) with hcp Co(0001)"], "about": "Each migration barrier counts from the lowest state in its own cell, so an interface that binds the mover can have a higher one than the crystal and still carry more. A migration barrier leaves out the cost of forming the defect. Antisites weren't sought beside a guest, while one of the host's own defects stands for any small group that was found with that atom less or more. Guests weren't tried inside the liner or cap. This sort missed its lab check, of activation energies along wires' interfaces. Differences between liners or caps were off by 0.39 eV, or 128% of their measured size. Real liners and caps are often amorphous, and ours are crystals. The perfect crystal's energy, from which a segregation energy counts, is corrected to a cell of 432 sites, by r²SCAN's change there, in every method. "}], "members": [{"member": "coincidence interface of RuAl(110) with N-terminated TiN(111)", "note": "In the perfect crystal its lowest form is Al on Ru and what that has displaced, which in r²SCAN is 0.44 eV under the lowest listed one with no antisite. For the Al interstitial, in the perfect crystal: its lowest form has an atom on another element's site, and might come apart. For the Al interstitial, in the perfect crystal: its route in any direction passes a form with an atom on another element's site, and such routes weren't sought systematically.", "r²SCAN": -1.23, "PBEsol": -1.61, "RPBE": -1.36}, {"member": "coincidence interface of RuAl(110) with O-terminated α-quartz SiO2(0001)", "note": "In the perfect crystal its lowest form is Al on Ru and what that has displaced, which in r²SCAN is 0.44 eV under the lowest listed one with no antisite. For the Al interstitial, at the interface: in r²SCAN, the cell without the defect is magnetic, which may be an artefact. For the Al interstitial, at the interface: the final single point at its lowest form is magnetic, which lowers it by 0.12 eV in r²SCAN, and it wasn't relaxed in that state. For the Al interstitial, at the interface: the final single point at its highest point along [1-10] is magnetic, which lowers it by 0.12 eV in r²SCAN, and it wasn't relaxed in that state. For the Al interstitial, in the perfect crystal: its lowest form has an atom on another element's site, and might come apart. For the Al interstitial, in the perfect crystal: its route in any direction passes a form with an atom on another element's site, and such routes weren't sought systematically. The clean interface already has Ru on sites of the crystal's Al (2.4 to 2.6 Å from the plane). Sites here are named by their atoms in the clean cell. So a guest or vacancy in such an atom's place is really on the other sublattice, and its binding includes that antisite's removal, while the other element in its place restores the crystal's order.", "r²SCAN": -4.06, "PBEsol": -4.32, "RPBE": -3.69}, {"member": "coincidence interface of RuAl(110) with Si-terminated 3C-SiC(111)", "note": "At the interface its lowest form is Al on Ru and what that has displaced, which in r²SCAN is 1.17 eV under the lowest listed one with no antisite. In the perfect crystal its lowest form is Al on Ru and what that has displaced, which in r²SCAN is 0.44 eV under the lowest listed one with no antisite. For the Al interstitial, at the interface: its lowest form has an atom on another element's site, and might come apart. For the Al interstitial, at the interface: its route along [001] passes a form with an atom on another element's site, and such routes weren't sought systematically. For the Al interstitial, in the perfect crystal: its lowest form has an atom on another element's site, and might come apart. For the Al interstitial, in the perfect crystal: its route in any direction passes a form with an atom on another element's site, and such routes weren't sought systematically.", "r²SCAN": -1.09, "PBEsol": -1.28, "RPBE": -1.22}, {"member": "coincidence interface of RuAl(110) with Ta-terminated WC-type TaN(0001)", "note": "In the perfect crystal its lowest form is Al on Ru and what that has displaced, which in r²SCAN is 0.44 eV under the lowest listed one with no antisite. For the Al interstitial, in the perfect crystal: its lowest form has an atom on another element's site, and might come apart. For the Al interstitial, in the perfect crystal: its route in any direction passes a form with an atom on another element's site, and such routes weren't sought systematically.", "r²SCAN": -0.37, "PBEsol": -0.66, "RPBE": -0.53}, {"member": "coincidence interface of RuAl(110) with Ti(0001)", "note": "In the perfect crystal its lowest form is Al on Ru and what that has displaced, which in r²SCAN is 0.44 eV under the lowest listed one with no antisite. For the Al interstitial, at the interface: the host can rebuild around it into a structure that is 1.14 eV lower in r²SCAN, at the relaxations' settings. That was set aside, so its forms here are only metastable, and a route through rebuilt ones might have a lower top. For the Al interstitial, at the interface: its route along [001] passes a form with an atom on another element's site, and such routes weren't sought systematically. For the Al interstitial, at the interface: its highest hop along [001] moves 6 atoms at once, by 10.9 Å in all, in a cell only 9.9 Å wide, so its barrier may depend on that width. For the Al interstitial, in the perfect crystal: its lowest form has an atom on another element's site, and might come apart. For the Al interstitial, in the perfect crystal: its route in any direction passes a form with an atom on another element's site, and such routes weren't sought systematically.", "r²SCAN": -0.15, "PBEsol": -0.32, "RPBE": -0.16}, {"member": "coincidence interface of RuAl(110) with Ti-terminated TiN(111)", "note": "At the interface its lowest form is Al on Ru and what that has displaced, which in r²SCAN is 0.18 eV under the lowest listed one with no antisite. In the perfect crystal its lowest form is Al on Ru and what that has displaced, which in r²SCAN is 0.44 eV under the lowest listed one with no antisite. For the Al interstitial, at the interface: its lowest form has an atom on another element's site, and might come apart. For the Al interstitial, at the interface: its highest hop along [001] moves 5 atoms at once, by 8.2 Å in all, in a cell only 8.9 Å wide, so its barrier may depend on that width. For the Al interstitial, in the perfect crystal: its lowest form has an atom on another element's site, and might come apart. For the Al interstitial, in the perfect crystal: its route in any direction passes a form with an atom on another element's site, and such routes weren't sought systematically.", "r²SCAN": -0.75, "PBEsol": -1.12, "RPBE": -0.92}, {"member": "coincidence interface of RuAl(110) with hcp Co(0001)"}]}]}